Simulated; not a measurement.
{"property": "local vibrational modes of a defect", "host": "wurtzite GaN", "formula": "GaN", "defect": "Sc on a site of Ga paired with an interstitial H", "symbol": "Sc_Ga–H_i", "charge": "-1", "space_group_of_the_host": "P6_3mc", "series": ["Local modes of an interstitial H paired with another defect, in wurtzite GaN", "Local modes of Sc_Ga–H_i in wurtzite GaN, by charge", "Local modes of Sc_Ga–H_i(-1) across hosts"], "method": "Every value is calculated by DFT, and not measured, in the plane-wave PAW program VASP 6.6.1, and is in the meta-GGA r²SCAN unless it's under another method's name. The cell has 72 sites, on the lattice of r²SCAN in our DFT code, with one mean-value k-point, a cutoff of 500 eV and the PAW files Ga_d_GW, H_GW, N_GW_new and Sc_sv_GW. Its charge has a uniform background, and its forces no correction for that. Each run began with a rough one in PBEsol, from neutral atoms, whose mismatch in charge can set off a BRMIX warning there. The form and spin that it starts from were the lowest at this charge in HSE06, in a search of many sites, shapes and spins in our DFT code, on an earlier build, in which this charge is stable for some Fermi levels. That leaves out states whose carrier spreads into the host's bands. Such a search misses a lower form in about 4% of cases. r²SCAN relaxed that start, and moved the light atom (H#1) by ±0.02 Å along three axes. The other force constants began as the perfect supercell's in r²SCAN, with guessed springs for new bonds. Those that a local mode needs were then calculated, by further moves along it, until at least 95% of it lay along calculated moves. That analysis is by our own code. To compare methods, the screened hybrid HSE06 and the GGAs PBEsol and RPBE were each set to relax the defect in that cell, and to move it there along the highest of those modes, up to three (only the highest of a degenerate set), allowing for a small change in their shape. All keep that one lattice. Each method's own would change its values. There is no dispersion term, spin–orbit coupling, temperature or zero-point expansion of the lattice.", "lab_check": "For modes of H, r²SCAN passed a check against 43 measured lines, mostly stretches, in Si, Ge, III–V and II–VI compounds and oxides. Taking the anharmonic fundamental where one is given, it was 3.3% off on average and 12% at worst, and its changes between defects in one host were 15% off, with the right sign in all 61 that were over 3%. Ten of those stretches have only a harmonic value, which was 5% too high on average. With the same anharmonic shifts, HSE06 was about 4% off (mostly too high), PBEsol 6% (mostly too low) and RPBE 3%. Over both H and heavier atoms, 45 isotope shifts were 4.6% off. Most of the measured lines were read in abstracts, reviews and tables, and no mode in a gap of the host's bands was among them.", "known_error": "In 95 defects in oxides, nitrides and other crystals with wide gaps, a cell of about twice this size changed local modes by 0.5% on average and 2.6% at most, but for one that relaxed otherwise. A 2×2×2 k-mesh changed those of about 120 defects by 0.2% on average and 3% at most. Harder PAW files at 950 eV changed 115 defects' modes by 0.5% on average and 7% at most. Moving every atom changed three defects' by at most 0.2%. A mode near a band's edge can count as local in one cell and not in another, and one can be missed if it's weakly localised, above all in a gap, or if it lies mostly on a displaced neighbour. Under 1,000 cm⁻¹ HSE06's values, which come from its forces, are now and then rough. ", "definitions": "A local mode here lies outside the perfect crystal's phonon bands (over 1% above their top, or in a gap and 2.5% clear of them), and has at least 30% of its kinetic energy on the light atoms and their neighbours. The defect's other atoms may have modes of their own, which are given apart, and only where they were calculated and lie over 2% above the bands. The point group is that of the atoms within about 3 Å of the defect, to 0.05 Å. Modes that it makes degenerate are given as one, at their mean, since the cell's shape and its k-points can split them, and can lower the point group too. Wavenumbers are harmonic unless they're called anharmonic, and are for each element's commonest isotope. Whether a mode shows in infrared absorption or Raman scattering isn't calculated. A light atom's force constants and own wavenumbers are with every other atom held, along its three principal axes, and aren't lines of a spectrum. Its quartiles are those of the wavenumbers among which its kinetic energy along that axis is shared once all atoms move. Inside the host's bands these are rough, since they rest mostly on the perfect crystal's force constants, and are no sharp lines. A small v is a vacancy.", "structure_in_r²SCAN": {"shape": "One Sc lies on a 4-fold site of Ga, with 1 H at 1.85 Å and 4 N at 2.07 to 2.13 Å. One H lies between the sites, with 2 Ga at 1.84 to 1.86 Å and 1 Sc at 1.85 Å. Those two atoms are 1.85 Å apart.", "point_group": "Cs", "atoms_Å": {"H#1": "0.000 0.000 0.000", "Ga#2": "0.006 1.733 -0.623", "Sc#3": "-1.494 -0.863 -0.677", "Ga#4": "1.517 -0.869 -0.628", "Ga#5": "-3.200 -3.667 -0.645", "Ga#6": "-3.196 -1.841 -3.241", "Ga#7": "-4.791 -0.923 -0.646"}, "largest_force_left_eV/Å": 0.01}, "electrons_in_r²SCAN": {"net_spin_μB": 0, "least_gap_within_one_spin_at_the_k_point_eV": 2.91, "energies_of_other_net_spins_above_it_unrelaxed_eV": {"2 μB": 3.07}}, "top_of_the_host's_phonon_bands_in_r²SCAN": "742 cm⁻¹, from the force constants of a perfect cell of 156 sites. Those lack the long-range field of the longest longitudinal optical waves, which may lie higher, or in a gap. Without that field a gap among the optical bands can also close, and a mode in it then isn't listed.", "local_modes": [{"r²SCAN_wavenumber_cm⁻¹": 1642, "degeneracy": 1, "lies": "121% above the host's phonon bands", "motion": "It mainly stretches Sc#3–H#1.", "shares_of_its_kinetic_energy": {"H#1": 0.98}, "moves_for_a_longest_of_1": {"H#1": "0.84 0.49 0.24"}, "changes_of_bonds_with_those_moves": {"H#1–Ga#2": -0.38, "H#1–Sc#3": 1.0, "H#1–Ga#4": -0.38}, "direction_of_H#1's_move": "76° from the c axis", "isotopes_in_r²SCAN": [{"change": "D in place of H at H#1", "wavenumber_cm⁻¹": 1175, "shift_cm⁻¹": -467.2, "ratio_of_H's_to_D's": 1.398}], "by_method_cm⁻¹": {"r²SCAN": 1642, "HSE06": 1655, "PBEsol": 1582, "RPBE": 1600}, "methods'_range_as_%_of_their_mean": 4.5}, {"r²SCAN_wavenumber_cm⁻¹": 1372, "degeneracy": 1, "lies": "85% above the host's phonon bands", "shares_of_its_kinetic_energy": {"H#1": 0.96}, "moves_for_a_longest_of_1": {"H#1": "0.50 -0.87 0.03"}, "changes_of_bonds_with_those_moves": {"H#1–Ga#2": 0.83, "H#1–Ga#4": -0.8}, "direction_of_H#1's_move": "88° from the c axis", "isotopes_in_r²SCAN": [{"change": "D in place of H at H#1", "wavenumber_cm⁻¹": 996, "shift_cm⁻¹": -376.0, "ratio_of_H's_to_D's": 1.377}], "by_method_cm⁻¹": {"r²SCAN": 1372, "HSE06": 1369, "PBEsol": 1315, "RPBE": 1336}, "methods'_range_as_%_of_their_mean": 4.3}, {"r²SCAN_wavenumber_cm⁻¹": 1199, "degeneracy": 1, "lies": "62% above the host's phonon bands", "shares_of_its_kinetic_energy": {"H#1": 0.94}, "moves_for_a_longest_of_1": {"H#1": "-0.22 -0.09 0.97"}, "changes_of_bonds_with_those_moves": {"H#1–Ga#2": 0.42, "H#1–Sc#3": 0.14, "H#1–Ga#4": 0.47}, "direction_of_H#1's_move": "14° from the c axis", "isotopes_in_r²SCAN": [{"change": "D in place of H at H#1", "wavenumber_cm⁻¹": 885, "shift_cm⁻¹": -314.5, "ratio_of_H's_to_D's": 1.356}], "by_method_cm⁻¹": {"r²SCAN": 1199, "HSE06": 1194, "PBEsol": 1148, "RPBE": 1169}, "methods'_range_as_%_of_their_mean": 4.3}, {"r²SCAN_wavenumber_cm⁻¹": 358, "degeneracy": 1, "lies": "in the gap between the host's phonon bands, from 342 to 538 cm⁻¹", "motion": "It's mostly a motion of other atoms, with under a tenth of its kinetic energy on H#1.", "shares_of_its_kinetic_energy": {"Sc#3": 0.34, "Ga#5": 0.1, "Ga#7": 0.08, "Ga#6": 0.08, "Ga#2": 0.08, "Ga#4": 0.04}, "moves_for_a_longest_of_1": {"H#1": "-0.33 -0.24 -0.44", "Ga#2": "0.19 0.33 0.04", "Sc#3": "-0.79 -0.58 -0.17", "Ga#4": "0.27 -0.08 -0.01", "Ga#5": "0.06 0.43 -0.06", "Ga#6": "0.06 0.05 0.38", "Ga#7": "0.32 -0.22 -0.08"}, "changes_of_bonds_with_those_moves": {"H#1–Ga#2": 0.38, "H#1–Sc#3": 0.44, "H#1–Ga#4": 0.27}}], "light_atoms_in_r²SCAN": [{"atom": "H#1", "neighbours_Å": {"Ga#2": 1.842, "Sc#3": 1.854, "Ga#4": 1.857}, "principal_axes": [{"axis": "-0.84 -0.49 -0.24", "force_constant_eV/Å²": 9.81, "own_wavenumber_cm⁻¹": 1627, "quartiles_cm⁻¹": [1640, 1640, 1640]}, {"axis": "-0.50 0.87 -0.03", "force_constant_eV/Å²": 6.73, "own_wavenumber_cm⁻¹": 1348, "quartiles_cm⁻¹": [1370, 1370, 1370]}, {"axis": "-0.22 -0.09 0.97", "force_constant_eV/Å²": 5.1, "own_wavenumber_cm⁻¹": 1173, "quartiles_cm⁻¹": [1200, 1200, 1200]}], "harmonic_zero_point_energy_saved_by_D_meV": 75}], "bonds_by_method_Å": {"mean from H#1 to Ga#2 and Ga#4": {"r²SCAN": 1.85, "HSE06": 1.866, "PBEsol": 1.867, "RPBE": 1.866}}, "host_crystal": {"primitive_cell_Å": ["3.1839 0.0000 0.0000", "-1.5920 2.7574 0.0000", "0.0000 0.0000 5.1846"], "supercell_matrices": {"72 sites": [[-2, 1, 1], [2, -1, 1], [3, 3, 1]]}}, "run_times": ["r²SCAN relaxation, force constants and local modes, in VASP, in the small cell (73 atoms): 2,337 s on 16 vCPUs (AMD EPYC).", "HSE06 relaxation and displacements, in VASP, in the small cell (73 atoms): 3,951 s on 32 vCPUs (AMD EPYC).", "PBEsol relaxation and displacements, in VASP, in the small cell (73 atoms): 805 s on 16 vCPUs (AMD EPYC).", "RPBE relaxation and displacements, in VASP, in the small cell (73 atoms): 477 s on 16 vCPUs (Intel Xeon).", "r²SCAN single point at another spin, in VASP, in the small cell (73 atoms): 168 s on 16 vCPUs (AMD EPYC)."]}